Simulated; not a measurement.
{"formula": "CaGaSi", "space_group": "P6_3/mmc", "property": "orbital make-up of the electronic states", "method": {"name": "r²SCAN, with Löwdin's projections of the states", "program": "our DFT code", "known_error": "In our tests on 61 crystals, our DFT code and VASP agreed within 0.05 eV on a centre and 1 point on a share nine times in ten, but another choice of orbitals often changes a share by 10 to 60% of itself, and typically moves a centre by 0.1 eV, or by 0.3 for an early metal's d and 0.7 for a metal's p."}, "notes": ["Our DFT code projects the states on free atoms' orbitals, made orthogonal by Löwdin's method, and our own script averages over energy, so counts and shares are approximate.", "A shell's centre is the mean energy of the middle 80% of its filled states, over all its element's atoms, and its marks are the means around their 10% and 90% points. Its count includes its share of the bonds, so a formally empty shell has one too.", "Energies are from the Fermi level, and states are counted down to −17 eV. A shell may have gaps between its marks, so its centre is a mean and needn't be a level. Weight in a distant band can pull a mark far out, and the centre too.", "Densities of states are of both spins, and are converged to about 5%, except beside narrow peaks and in dips. Those at the Fermi level are averaged over about 0.1 eV, so beside a steep edge they take in its tail.", "The rest of the states lies in shells that aren't named, such as most elements' outer s, or in no orbital, as between the atoms. Most metals' empty p shells aren't projected on, so their neighbours' counts and shares take in part of that weight.", "The empty d shell of Ca is projected on for the shares, and not for the counts.", "The d shell of Ca is wide enough to take in part of the neighbours' states, so its weight at the Fermi level can be too high."], "values": {"filled_shells": {"Ga 4s": {"electrons_per_atom": 1.1, "centre_eV": -7.87, "lower_mark_eV": -10.6, "upper_mark_eV": -3.8}, "Ga 4p": {"electrons_per_atom": 2.7, "centre_eV": -3.64, "lower_mark_eV": -8.8, "upper_mark_eV": -0.9}, "Si 3p": {"electrons_per_atom": 3.3, "centre_eV": -3.38, "lower_mark_eV": -7.3, "upper_mark_eV": -1.4}}, "states_at_the_fermi_level_per_eV_per_atom": 0.32, "mean_states_per_eV_per_atom_in_ranges_from_the_fermi_level": {"−1.5 to 0 eV": 0.23, "−0.3 to 0 eV": 0.29, "0 to 0.3 eV": 0.36, "0 to 1.5 eV": 0.39}, "shares_at_the_fermi_level_percent": {"Ca 3d": 46, "Ga 4p": 25, "Si 3p": 17, "Ga 4s": 3, "the rest": 9}, "states_at_the_fermi_level_per_eV_per_atom_of_its_element": {"Ca 3d": 0.43, "Ga 4s": 0.031, "Ga 4p": 0.24, "Si 3p": 0.16}}, "structure": {"cell": {"a": 4.108, "c": 26.424}, "sites": [["Ca", "2a", 0, 0, 0], ["Ca", "4e", 0, 0, 0.1671], ["Ga", "2c", "1/3", "2/3", 0.25], ["Ga", "4f", "1/3", "2/3", 0.0915], ["Si", "2d", "1/3", "2/3", 0.75], ["Si", "4f", "1/3", "2/3", 0.5779]], "relaxed_in": "r²SCAN", "starting_structure": "a guess, made by putting other elements into another crystal's structure, and relaxing or resizing it with learned potentials"}, "ground_state": {"method": "r²SCAN", "program": "our DFT code", "energy_above_hull_meV_per_atom": 2, "magnetic_order": "none"}, "notes_on_the_results": {"notes": ["Within 1.5 eV of the Fermi level the density of states, per eV and atom and averaged over about 0.1 eV, is highest (0.57) at the upper end of that range. Within 1.5 eV of the Fermi level it is lowest (0.17) at −1.10 eV."]}, "run_times": {"this_property": ["Our DFT code, r²SCAN single point with density of states, 2 runs (18 atoms, 300 k-points, 972-point k-mesh for the density of states): 40 to 49 s each on 16 vCPUs (Intel Xeon).", "Of these, the runs added for the analysis of the shells (methods run: r²SCAN) used 11 vCPU-minutes.", "Of these, the runs added for the analysis of the Fermi level (methods run: r²SCAN) used 13 vCPU-minutes.", "A calculation may also rest on runs that weren't added for it."]}}